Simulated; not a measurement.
{"material": "P4/mmm SrNb₄O₆(001) on F-43m GaP(110)", "family": "metals on semiconductors and insulators", "design": {"substrate": "GaP", "film": "SrNb4O6", "fit": 1}, "method": "One abrupt interface between two stoichiometric slabs in vacuum, at 0 K, with the film strained to the substrate. Indices are on the axes of each space group's standard setting. Each crystal was relaxed beforehand in r²SCAN+rVV10 in VASP. The learned potential PET-MAD ranked its faces and endings, and with D3 chose the arrangement, and but for magnetic metals and some other magnets set the film's thinning and inner displacements and each slab's far face, which DFT holds as they are. r²SCAN+rVV10 in our DFT code (PAW, 480 eV, dipole correction) relaxed up to 6 Å on each side of the interface, and the same atoms of each slab alone, for up to three pairs of endings. The values are those of the pair with the highest work of separation less the cost of its two cuts, which is the potential's less what the bare slabs gain in DFT. Band edges are those of the unstrained bulk crystals in HSE06, plus any spin–orbit shift from r²SCAN in VASP, lined up by the atoms' potentials in each slab's middle, and followed to the interface along any field there.", "check_against_measurements": {"summary": "The barriers were compared with published measurements on 249 pairs, whatever face was measured and with a pair's two barriers related by its measured gap, and were 0.45 eV off for electrons and 0.53 for holes (root mean square), with the largest misses on wide gaps. Their differences between two substrates under one metal beat predicting none, though for electrons only narrowly without the gaps of over 5 eV, but those between two metals on one substrate didn't: they were 0.44 eV off against 0.38, though 70% of those measured at 0.2 eV or more had the right sign. The works were compared with those of 62 pairs, mostly from liquid drops on ceramics or glass and then raised by 28% (the median by which the solid metals' calculated surface energies exceed their liquids' measured surface tensions), and were 0.76 J/m² too high on average, most of all on nitrides, SiC and diamond, and their differences were worse than predicting none (1.04 against 0.54 J/m²). The dipole is unchecked. Where two metals' barriers were calculated to differ by 0.65 eV or more, the measured difference was typically a third of that, so a ranking of metals is the calculation's, and may not hold in real contacts. The 25 electron barriers that were calculated at 0.6 eV or less, with 1.5 eV or more for holes, were 0.5 eV too low on average. About a fifth of the library was added after this comparison: most of its magnets, ordered alloys and semimetals, every crystal of over 24 atoms, and those with Pr, Nd or a noble gas. Eleven electron barriers with those metals, seven of them Cr's, were then 0.77 eV off, or 0.43 without Cr on BN, which was 2.2 eV too low. Three more were stopped unfinished.", "properties": {"electron barrier": {"bar": "missed, with an error in a change of substrate of 0.63 eV, against a bar of 0.40 and 1.31 for predicting no change", "least_change_taken_as_resolved": "0.65 eV"}, "hole barrier": {"bar": "missed, with an error in a change of substrate of 0.80 eV, against a bar of 0.40 and 1.71 for predicting no change", "least_change_taken_as_resolved": "0.8 eV"}}, "failed": {"a barrier's change between two metals on one substrate": "an error of 0.44 eV, against a bar of 0.40 and 0.38 for predicting no change", "work of separation": "an error in a change of 1.04 J/m², against a bar of 0.45 and 0.54 for predicting no change"}}, "known_limit": "Against measurements of liquid metals on crystals with a gap, this method's works of separation did worse than predicting no change. They are those of ideal, clean faces, and can be many times the measured ones, above all on diamond, SiC and nitrides. Our DFT code often warns that a k-mesh, which is shifted off Γ, lacks the crystal's symmetry. For 107 bulk crystals with that warning, the HSE06 gaps were within 0.1 eV of VASP's. Its effect on the slabs is untested.", "warnings": ["Nothing tests how far the two crystals would react in time, or whether this interface could be grown. Other faces, endings or oxygen contents can give very different values."], "substrate": {"formula": "GaP", "space_group": "F-43m", "lattice_lengths_A": [5.434, 5.434, 5.434], "face": "(110)", "cells_in_the_ending": 1, "outer_planes_before_relaxing": "GaP, GaP at 1.9 Å", "on_the_relaxed_bare_face": "each element's outermost atom lies at a depth of 0.0 Å for P and 0.6 Å for Ga", "hse06_gap_eV": 2.21, "r2scan_rvv10_gap_without_spin_orbit_coupling_eV": 1.79, "spin_orbit_coupling_included": true, "bare_ionisation_energy_eV": 5.75, "bare_electron_affinity_eV": 3.53}, "film": {"formula": "SrNb4O6", "space_group": "P4/mmm", "lattice_lengths_A": [4.162, 4.162, 16.19], "face": "(001)", "cells_in_the_ending": 1, "outer_planes_before_relaxing": "SrO, NbO₂ at 2.0 Å", "on_the_relaxed_bare_face": "each element's outermost atom lies at a depth of 0.0 Å for O, 0.3 Å for Sr and 1.9 Å for Nb", "note": "The lattice lengths are the unstrained crystal's, and the bare levels the strained film's.", "bare_work_function_eV": 1.61}, "fit": "6 cells of SrNb₄O₆(001) on 5 of GaP(110), with [120] along [1-11], in 104.4 Å² and 232 atoms; the film is strained by +3.2% and −2.7% in the plane and +0.1% along its normal", "values": {"electron_barrier_eV": 0.72, "hole_barrier_eV": 1.49, "work_of_separation_J_per_m2": 0.87, "shortest_distance_across_A": 2.97, "interface_dipole_eV": -2.65}, "standard_errors": {}, "definitions": {"electron_barrier_eV": "The substrate's conduction edge less the Fermi level.", "hole_barrier_eV": "The Fermi level less the substrate's valence edge.", "work_of_separation_J_per_m2": "The energy to part the interface into two relaxed slabs, with the film still strained.", "shortest_distance_across_A": "The shortest distance between an atom of the substrate and one of the film.", "interface_dipole_eV": "How far joining raises the film's levels against the substrate's, from where a common vacuum level puts them."}, "search": ["the learned potential PET-MAD, with D3's dispersion, relaxed 32 placings of 2 pairs of endings, and has a work of separation of 0.94 J/m² for this one", "GaP ends, before relaxing and in one cell of its face, in GaP, GaP at 1.9 Å", "SrNb₄O₆ ends, before relaxing and in one cell of its face, in SrO, NbO₂ at 2.0 Å"], "other_endings": ["in the same DFT with SrNb₄O₆ ending in NbO₂, Nb₂O at 2.2 Å, which ranks 0.14 J/m² behind: electron barrier 1.06 eV, hole barrier 1.15 eV, dipole −1.61 eV and work of separation 0.72 J/m², with a bare work function of 2.98 eV for SrNb₄O₆ and Nb–P nearest across (its joined cell's furthest atom, of Ga, moved 0.56 Å; less sure, for an unsettled relaxation)"], "bonding": "shortest distance across 2.97 Å (Sr–P, the film's atom first); contacts within 1.17 times their covalent radii and 0.7 Å of both atoms' shortest: Sr–P 5.7 per nm² at 2.97–3.49 Å, Sr–Ga 1.9 per nm² at 3.17–3.49 Å", "structure": {"cell_A": [[-7.685, 5.434, 0.0], [-3.843, -10.869, 0.0], [0.0, 0.0, 48.0]], "symbols": "Ga P Ga P Ga P Ga P Ga P Ga P Ga P Ga P Ga P Ga P Ga P Ga P Ga P Ga P Ga P Ga P Ga P Ga P Ga P Ga P Ga P Ga P Ga P Ga P Ga P Ga P Ga P Ga P Ga P Ga P Ga P Ga P Ga P Ga P Ga P Ga P Ga P Ga P Ga P Ga P Ga P Ga P Ga P Ga P Ga P Ga P Ga P Ga P Ga P Ga P O O Nb Nb Nb O Nb O O O Nb Nb Nb O O Sr O Nb O O O Sr O O Nb Nb Nb O Nb O O O Nb Nb Nb O O Sr O Nb O O O Sr O O Nb Nb Nb O Nb O O O Nb Nb Nb O O Sr O Nb O O O Sr O O Nb Nb Nb O Nb O O O Nb Nb Nb O O Sr O Nb O O O Sr O O Nb Nb Nb O Nb O O O Nb Nb Nb O O Sr O Nb O O O Sr O O Nb Nb Nb O Nb O O O Nb Nb Nb O O Sr O Nb O O O Sr", "substrate_atoms": 100, "positions_from_the_learned_potential_A": [[-5.77, -3.1, 7.3], [-7.69, -4.23, 6.7], [-7.69, -5.43, 8.75], [-5.77, -1.36, 8.84], [-5.76, -2.73, 10.77], [-7.69, -4.1, 10.73], [-7.69, -5.43, 12.67], [-5.76, -1.36, 12.67], [-5.76, -2.72, 14.59], [-7.69, -4.08, 14.59], [-7.69, -5.43, 16.51], [-5.76, -1.36, 16.51], [-5.76, -2.72, 18.43], [-7.69, -4.08, 18.43], [-7.68, -5.41, 20.36], [-5.76, -1.39, 20.38], [-5.8, -2.77, 22.3], [-7.68, -4.16, 22.35], [-7.74, -5.26, 24.54], [-5.72, -1.44, 24.38], [-5.77, 2.34, 7.3], [-7.69, 1.2, 6.7], [-7.69, 0.0, 8.75], [-9.61, -6.79, 8.84], [-5.76, 2.7, 10.77], [-7.69, 1.34, 10.73], [-7.69, 0.0, 12.67], [-5.76, 4.08, 12.67], [-5.76, 2.72, 14.59], [-7.69, 1.36, 14.59], [-7.69, 0.0, 16.51], [-5.76, 4.08, 16.51], [-5.76, 2.72, 18.43], [-7.69, 1.36, 18.43], [-7.69, -0.03, 20.3], [-9.6, -6.78, 20.34], [-5.78, 2.78, 22.28], [-7.67, 1.36, 22.22], [-7.66, -0.34, 23.73], [-5.78, 3.94, 24.31], [-1.93, -3.1, 7.3], [-3.85, -4.23, 6.7], [-3.84, -5.43, 8.75], [-1.92, -1.36, 8.84], [-1.92, -2.73, 10.77], [-3.84, -4.1, 10.73], [-3.84, -5.43, 12.67], [-1.92, -1.36, 12.67], [-1.92, -2.72, 14.59], [-3.84, -4.08, 14.59], [-3.84, -5.43, 16.51], [-1.92, -1.36, 16.51], [-1.92, -2.72, 18.43], [-3.84, -4.08, 18.43], [-3.84, -5.45, 20.32], [-1.92, -1.38, 20.39], [-1.94, -2.76, 22.3], [-3.85, -4.1, 22.3], [-3.88, -5.84, 23.83], [-1.94, -1.46, 24.35], [-5.77, -8.53, 7.3], [-3.85, 1.2, 6.7], [-3.84, 0.0, 8.75], [-5.77, -6.79, 8.84], [-5.76, -8.17, 10.77], [-3.84, 1.34, 10.73], [-3.84, 0.0, 12.67], [-5.76, -6.79, 12.67], [-5.76, -8.15, 14.59], [-3.84, 1.36, 14.59], [-3.84, 0.0, 16.51], [-5.76, -6.79, 16.51], [-5.76, -8.15, 18.43], [-3.84, 1.36, 18.43], [-3.85, -0.02, 20.3], [-5.77, -6.79, 20.35], [-5.77, -8.12, 22.28], [-3.86, 1.4, 22.21], [-3.82, -0.32, 23.69], [-5.85, -6.9, 24.26], [-9.61, -3.1, 7.3], [-3.85, -9.67, 6.7], [-3.84, -10.87, 8.75], [-9.61, -1.36, 8.84], [-9.61, -2.73, 10.77], [-3.84, -9.53, 10.73], [0.0, 0.0, 12.67], [-9.61, -1.36, 12.67], [-9.61, -2.72, 14.59], [-3.84, -9.51, 14.59], [0.0, 0.0, 16.51], [-9.61, -1.36, 16.51], [-9.61, -2.72, 18.43], [-3.84, -9.51, 18.43], [-7.68, 5.43, 20.31], [-9.61, -1.38, 20.38], [-9.53, -2.76, 22.3], [-3.84, -9.48, 22.25], [-7.67, 5.03, 23.67], [-9.55, -1.48, 24.41], [-8.53, -1.9, 41.27], [-9.49, -4.62, 41.3], [-10.44, -2.81, 41.16], [-8.53, -1.91, 39.26], [-9.49, -4.63, 39.24], [-7.57, -3.72, 39.08], [-10.45, -2.81, 37.05], [-8.53, -1.9, 37.05], [-9.49, -4.62, 37.05], [-7.57, -3.72, 35.01], [-8.53, -1.9, 34.92], [-9.49, -4.62, 34.92], [-10.45, -2.81, 32.97], [-8.53, -1.91, 32.8], [-9.49, -4.62, 32.8], [-7.53, -3.7, 31.05], [-10.48, -2.9, 30.82], [-10.39, -2.79, 28.85], [-8.69, -1.79, 28.76], [-9.28, -4.56, 28.78], [-3.21, -8.59, 27.08], [-7.44, -3.19, 26.93], [-6.61, 3.53, 41.27], [-7.57, 0.81, 41.3], [-8.52, 2.63, 41.16], [-6.61, 3.53, 39.26], [-7.56, 0.81, 39.24], [-5.65, 1.72, 39.08], [-8.53, 2.62, 37.05], [-6.61, 3.53, 37.05], [-7.57, 0.81, 37.05], [-5.65, 1.72, 35.01], [-6.61, 3.53, 34.92], [-7.57, 0.81, 34.92], [-8.53, 2.62, 32.97], [-6.61, 3.53, 32.8], [-7.57, 0.81, 32.8], [-5.48, 1.83, 30.96], [-1.02, -2.66, 30.93], [-8.4, 2.69, 29.0], [-6.73, 3.72, 29.2], [-7.45, 0.92, 29.38], [-8.18, 2.34, 27.14], [-5.67, 1.64, 26.65], [-4.69, -9.15, 41.27], [-1.81, -1.0, 41.3], [-2.76, 0.82, 41.16], [-4.69, -9.15, 39.26], [-1.8, -1.0, 39.24], [-7.57, 5.34, 39.08], [-2.76, 0.81, 37.05], [-4.69, -9.15, 37.05], [-1.8, -1.0, 37.05], [-7.57, 5.34, 35.01], [-4.69, -9.15, 34.92], [-1.8, -1.0, 34.92], [-2.77, 0.81, 32.97], [-4.69, -9.15, 32.8], [-1.81, -1.0, 32.8], [-11.34, -5.51, 31.03], [-2.85, 0.58, 30.89], [-2.69, 0.85, 28.96], [-4.75, -9.24, 29.1], [-1.83, -1.02, 28.71], [-3.15, 1.0, 27.13], [-10.94, -5.7, 27.05], [-6.61, -5.52, 41.27], [-3.73, 2.62, 41.3], [-8.52, -6.43, 41.16], [-6.61, -5.53, 39.26], [-3.72, 2.62, 39.24], [-5.65, -7.34, 39.08], [-8.53, -6.44, 37.05], [-6.61, -5.53, 37.05], [-3.73, 2.62, 37.05], [-5.65, -7.34, 35.01], [-6.61, -5.53, 34.92], [-3.73, 2.62, 34.92], [-8.53, -6.44, 32.97], [-6.61, -5.53, 32.8], [-3.73, 2.62, 32.8], [-5.47, -7.33, 30.96], [-8.53, -6.31, 30.87], [-8.32, -6.36, 28.94], [-6.52, -5.49, 28.72], [-7.31, -8.15, 29.28], [-8.75, -6.99, 27.25], [-5.55, -7.55, 27.12], [-2.77, -3.71, 41.27], [-3.73, -6.43, 41.3], [-4.68, -4.62, 41.16], [-2.77, -3.72, 39.26], [-3.72, -6.44, 39.24], [-9.49, -0.09, 39.08], [-4.69, -4.62, 37.05], [-2.77, -3.72, 37.05], [-3.73, -6.44, 37.05], [-9.49, -0.09, 35.01], [-2.77, -3.72, 34.92], [-3.73, -6.44, 34.92], [-4.69, -4.62, 32.97], [-2.77, -3.72, 32.8], [-3.73, -6.44, 32.8], [-9.37, -0.06, 30.96], [-4.74, -4.56, 30.79], [-4.64, -4.6, 28.81], [-2.63, -3.71, 29.0], [-3.76, -6.47, 28.9], [-4.22, -4.42, 26.98], [-9.41, 0.14, 27.12], [-4.69, -0.09, 41.27], [-5.65, -2.81, 41.3], [-6.6, -0.99, 41.16], [-4.69, -0.1, 39.26], [-5.64, -2.82, 39.24], [-3.73, -1.91, 39.08], [-6.61, -1.0, 37.05], [-4.69, -0.09, 37.05], [-5.65, -2.81, 37.05], [-3.73, -1.9, 35.01], [-4.69, -0.09, 34.92], [-5.65, -2.81, 34.92], [-6.61, -1.0, 32.97], [-4.69, -0.1, 32.8], [-5.65, -2.81, 32.8], [-3.58, -1.96, 31.01], [-6.82, -1.26, 30.85], [-6.49, -0.85, 28.98], [-4.74, -0.07, 29.07], [-5.62, -2.7, 28.7], [-6.91, -0.62, 27.15], [-3.57, -1.92, 27.09]], "relaxed_positions_A": [[-5.77, -3.1, 7.3], [-7.69, -4.23, 6.7], [-7.69, -5.43, 8.75], [-5.77, -1.36, 8.84], [-5.76, -2.73, 10.77], [-7.69, -4.1, 10.73], [-7.69, -5.43, 12.67], [-5.76, -1.36, 12.67], [-5.76, -2.72, 14.59], [-7.69, -4.08, 14.59], [-7.69, -5.43, 16.51], [-5.76, -1.36, 16.51], [-5.76, -2.72, 18.43], [-7.69, -4.08, 18.43], [-7.67, -5.4, 20.38], [-5.76, -1.39, 20.39], [-5.8, -2.76, 22.33], [-7.68, -4.16, 22.37], [-7.74, -5.3, 24.55], [-5.71, -1.47, 24.4], [-5.77, 2.34, 7.3], [-7.69, 1.2, 6.7], [-7.69, 0.0, 8.75], [-9.61, -6.79, 8.84], [-5.76, 2.7, 10.77], [-7.69, 1.34, 10.73], [-7.69, 0.0, 12.67], [-5.76, 4.08, 12.67], [-5.76, 2.72, 14.59], [-7.69, 1.36, 14.59], [-7.69, 0.0, 16.51], [-5.76, 4.08, 16.51], [-5.76, 2.72, 18.43], [-7.69, 1.36, 18.43], [-7.69, -0.03, 20.32], [-9.59, -6.79, 20.34], [-5.77, 2.78, 22.31], [-7.66, 1.37, 22.23], [-7.64, -0.35, 23.76], [-5.77, 3.92, 24.35], [-1.93, -3.1, 7.3], [-3.85, -4.23, 6.7], [-3.84, -5.43, 8.75], [-1.92, -1.36, 8.84], [-1.92, -2.73, 10.77], [-3.84, -4.1, 10.73], [-3.84, -5.43, 12.67], [-1.92, -1.36, 12.67], [-1.92, -2.72, 14.59], [-3.84, -4.08, 14.59], [-3.84, -5.43, 16.51], [-1.92, -1.36, 16.51], [-1.92, -2.72, 18.43], [-3.84, -4.08, 18.43], [-3.84, -5.45, 20.34], [-1.91, -1.38, 20.38], [-1.92, -2.74, 22.34], [-3.84, -4.09, 22.3], [-3.86, -5.82, 23.85], [-1.94, -1.45, 24.37], [-5.77, -8.53, 7.3], [-3.85, 1.2, 6.7], [-3.84, 0.0, 8.75], [-5.77, -6.79, 8.84], [-5.76, -8.17, 10.77], [-3.84, 1.34, 10.73], [-3.84, 0.0, 12.67], [-5.76, -6.79, 12.67], [-5.76, -8.15, 14.59], [-3.84, 1.36, 14.59], [-3.84, 0.0, 16.51], [-5.76, -6.79, 16.51], [-5.76, -8.15, 18.43], [-3.84, 1.36, 18.43], [-3.85, -0.02, 20.33], [-5.77, -6.8, 20.36], [-5.75, -8.12, 22.32], [-3.85, 1.41, 22.22], [-3.82, -0.31, 23.72], [-5.84, -6.87, 24.26], [-9.61, -3.1, 7.3], [-3.85, -9.67, 6.7], [-3.84, -10.87, 8.75], [-9.61, -1.36, 8.84], [-9.61, -2.73, 10.77], [-3.84, -9.53, 10.73], [0.0, 0.0, 12.67], [-9.61, -1.36, 12.67], [-9.61, -2.72, 14.59], [-3.84, -9.51, 14.59], [0.0, 0.0, 16.51], [-9.61, -1.36, 16.51], [-9.61, -2.72, 18.43], [-3.84, -9.51, 18.43], [-7.67, 5.42, 20.33], [-9.61, -1.38, 20.39], [-9.54, -2.76, 22.33], [-3.83, -9.5, 22.25], [-7.66, 5.01, 23.69], [-9.54, -1.48, 24.41], [-8.56, -1.91, 41.28], [-9.51, -4.63, 41.3], [-10.47, -2.81, 41.17], [-8.56, -1.91, 39.27], [-9.51, -4.63, 39.25], [-7.59, -3.72, 39.09], [-10.47, -2.82, 37.06], [-8.55, -1.91, 37.06], [-9.51, -4.63, 37.06], [-7.59, -3.72, 35.02], [-8.55, -1.91, 34.93], [-9.51, -4.63, 34.93], [-10.47, -2.82, 32.98], [-8.55, -1.91, 32.81], [-9.51, -4.63, 32.81], [-7.57, -3.69, 31.07], [-10.51, -2.91, 30.87], [-10.4, -2.8, 28.91], [-8.65, -1.85, 28.88], [-9.33, -4.58, 28.84], [-3.14, -8.5, 27.1], [-7.48, -3.29, 27.0], [-6.64, 3.53, 41.28], [-7.59, 0.8, 41.3], [-8.55, 2.62, 41.17], [-6.64, 3.52, 39.27], [-7.59, 0.8, 39.25], [-5.67, 1.71, 39.09], [-8.55, 2.61, 37.06], [-6.63, 3.52, 37.06], [-7.59, 0.8, 37.06], [-5.67, 1.71, 35.02], [-6.63, 3.52, 34.93], [-7.59, 0.8, 34.93], [-8.55, 2.61, 32.98], [-6.63, 3.52, 32.81], [-7.59, 0.8, 32.81], [-5.51, 1.79, 30.95], [-1.05, -2.69, 30.94], [-8.43, 2.66, 29.01], [-6.71, 3.64, 29.22], [-7.49, 0.88, 29.37], [-8.28, 2.3, 27.15], [-5.66, 1.67, 26.82], [-4.71, -9.15, 41.28], [-1.83, -1.01, 41.3], [-2.78, 0.81, 41.17], [-4.71, -9.16, 39.27], [-1.82, -1.01, 39.25], [-7.59, 5.33, 39.09], [-2.79, 0.8, 37.06], [-4.71, -9.16, 37.06], [-1.83, -1.01, 37.06], [-7.59, 5.33, 35.02], [-4.71, -9.16, 34.93], [-1.83, -1.01, 34.93], [-2.79, 0.8, 32.98], [-4.71, -9.16, 32.81], [-1.83, -1.01, 32.81], [-11.39, -5.52, 31.04], [-2.84, 0.62, 30.89], [-2.71, 0.83, 28.94], [-4.73, -9.25, 29.07], [-1.81, -1.01, 28.71], [-3.1, 1.02, 27.1], [-11.04, -5.64, 27.14], [-6.64, -5.53, 41.28], [-3.75, 2.62, 41.3], [-8.55, -6.44, 41.17], [-6.64, -5.54, 39.27], [-3.74, 2.61, 39.25], [-5.67, -7.35, 39.09], [-8.55, -6.44, 37.06], [-6.63, -5.53, 37.06], [-3.75, 2.61, 37.06], [-5.67, -7.35, 35.02], [-6.63, -5.53, 34.93], [-3.75, 2.61, 34.93], [-8.55, -6.44, 32.98], [-6.63, -5.54, 32.81], [-3.75, 2.61, 32.81], [-5.54, -7.35, 31.01], [-8.51, -6.31, 30.89], [-8.33, -6.37, 28.94], [-6.55, -5.49, 28.69], [-7.37, -8.16, 29.24], [-8.82, -6.89, 27.24], [-5.51, -7.51, 27.14], [-2.79, -3.72, 41.28], [-3.75, -6.44, 41.3], [-4.7, -4.62, 41.17], [-2.79, -3.73, 39.27], [-3.74, -6.45, 39.25], [-9.51, -0.1, 39.09], [-4.71, -4.63, 37.06], [-2.79, -3.72, 37.06], [-3.75, -6.44, 37.06], [-9.52, -0.1, 35.02], [-2.79, -3.72, 34.93], [-3.75, -6.44, 34.93], [-4.71, -4.63, 32.98], [-2.79, -3.73, 32.81], [-3.75, -6.44, 32.81], [-9.43, -0.04, 30.99], [-4.77, -4.57, 30.82], [-4.64, -4.6, 28.84], [-2.7, -3.72, 29.03], [-3.74, -6.46, 28.96], [-4.26, -4.52, 26.99], [-9.43, 0.05, 27.19], [-4.71, -0.1, 41.28], [-5.67, -2.82, 41.3], [-6.63, -1.0, 41.17], [-4.71, -0.1, 39.27], [-5.67, -2.82, 39.25], [-3.75, -1.91, 39.09], [-6.63, -1.01, 37.06], [-4.71, -0.1, 37.06], [-5.67, -2.82, 37.06], [-3.75, -1.91, 35.02], [-4.71, -0.1, 34.93], [-5.67, -2.82, 34.93], [-6.63, -1.01, 32.98], [-4.71, -0.1, 32.81], [-5.67, -2.82, 32.81], [-3.64, -1.94, 31.02], [-6.72, -1.23, 30.88], [-6.52, -0.89, 28.98], [-4.75, -0.05, 29.01], [-5.6, -2.72, 28.71], [-6.95, -0.67, 27.15], [-3.55, -1.99, 27.09]], "largest_force_eV_per_A": 0.028}, "run_times": ["structure search with the learned potential PET-MAD and D3 (232 atoms): 569 s on 16 vCPUs (AMD EPYC).", "r²SCAN+rVV10 potentials and edges of a bulk crystal in our DFT code (2 atoms): 3 s on 16 vCPUs (AMD EPYC).", "HSE06 band edges of a bulk crystal in our DFT code (2 atoms): 8 s on 16 vCPUs (Intel Xeon).", "r²SCAN+rVV10 relaxation of a slab in our DFT code, 2 runs (100 to 232 atoms): 45 to 2,043 s each on 16 vCPUs (Intel Xeon).", "r²SCAN+rVV10 single point of a slab in our DFT code (232 atoms): 465 s on 60 vCPUs (AMD EPYC).", "r²SCAN+rVV10 single point of a slab in our DFT code (100 atoms): 84 s on 16 vCPUs (AMD EPYC).", "r²SCAN+rVV10 relaxation of a slab in our DFT code, 5 runs (132 to 232 atoms): 469 to 4,566 s each on 16 vCPUs (AMD EPYC, Intel Xeon).", "r²SCAN+rVV10 single point of a slab in our DFT code, 2 runs (132 atoms): 654 to 856 s each on 16 vCPUs (AMD EPYC, Intel Xeon).", "r²SCAN+rVV10 single point of a slab in our DFT code (232 atoms): 1,185 s on 60 vCPUs (AMD EPYC)."]}